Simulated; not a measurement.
{"material": "F-43m DyNiSb(100) on P4/nmm LaOF(001)", "family": "junctions of semiconductors and insulators", "design": {"substrate": "LaOF", "film": "DyNiSb", "fit": 1}, "method": "One abrupt interface between two stoichiometric slabs in vacuum, at 0 K, with the film strained to the substrate. Indices are on the axes of each space group's standard setting. Each crystal was relaxed beforehand in r²SCAN+rVV10 in VASP. The learned potential PET-MAD ranked its faces and endings, and with D3 chose the arrangement, and but for magnetic metals and some other magnets set the film's thinning and inner displacements and each slab's far face, which DFT holds as they are. r²SCAN+rVV10 in our DFT code (PAW, 480 eV, dipole correction) relaxed up to 6 Å on each side of the interface, and the same atoms of each slab alone, for up to three pairs of endings. The values are those of the pair with the highest work of separation less the cost of its two cuts, which is the potential's less what the bare slabs gain in DFT. Band edges are those of the unstrained bulk crystals in HSE06, plus any spin–orbit shift from r²SCAN in VASP, lined up by the atoms' potentials in each slab's middle, and followed to the interface along any field there.", "check_against_measurements": {"summary": "The valence offsets were compared with published measurements on 103 pairs, whatever face was measured, and the conduction offsets on 40, many of them derived from measured gaps. They were 0.91 and 0.93 eV off (root mean square). Half of the valence offsets were within 0.38 eV, but 19 missed by over 1 eV, and the worst by 3.9 eV. Sorted afterwards, those with a face that is said to be made neutral by a partly filled plane, or with a warning of a field, did no better than predicting no change, and those with a gap of over 6 eV were about 1.2 eV off. The work and the dipole are unchecked. About a fifth of the library was added after this comparison: most of its magnets, ordered alloys and semimetals, every crystal of over 24 atoms, and those with Pr, Nd or a noble gas.", "properties": {"valence offset": {"bar": "missed, with a mean error in a change of 0.92 eV, against a bar of 0.35 and 1.76 for predicting no change", "least_change_taken_as_resolved": "0.95 eV"}, "conduction offset": {"bar": "missed, with a mean error in a change of 0.70 eV, against a bar of 0.35 and 1.42 for predicting no change", "least_change_taken_as_resolved": "0.95 eV"}}}, "known_limit": "Where our DFT code holds a lanthanide's 4f shell in the core, it uses pslibrary's PAW files with an added f projector. That projector was set by agreement with VASP, so a repeat in VASP isn't wholly independent.", "warnings": ["The 4f electrons of Dy are held in the core, as for a trivalent atom, by pslibrary's PAW files with an added f projector that was set by agreement with VASP.", "Nothing tests how far the two crystals would react in time, or whether this interface could be grown. Other faces, endings or oxygen contents can give very different values."], "caution": "Some of these results are doubtful; see the notes after them.", "substrate": {"formula": "LaOF", "space_group": "P4/nmm", "lattice_lengths_A": [4.059, 4.059, 5.797], "face": "(001)", "cells_in_the_ending": 1, "outer_planes_before_relaxing": "F, La at 1.6 Å, O₂ at 2.9 Å (the cut goes through a plane of F₂, and leaves it partly filled, with F)", "on_the_relaxed_bare_face": "each element's outermost atom lies at a depth of 0.0 Å for F, 1.3 Å for La and 2.5 Å for O", "hse06_gap_eV": 6.39, "r2scan_rvv10_gap_without_spin_orbit_coupling_eV": 5.02, "spin_orbit_coupling_included": true, "bare_ionisation_energy_eV": 7.66, "bare_electron_affinity_eV": 1.26}, "film": {"formula": "DyNiSb", "space_group": "F-43m", "lattice_lengths_A": [6.294, 6.294, 6.294], "face": "(100)", "cells_in_the_ending": 2, "outer_planes_before_relaxing": "Ni, Dy₂Sb₂ at 1.6 Å", "on_the_relaxed_bare_face": "each element's outermost atom lies at a depth of 0.0 Å for Ni, 1.0 Å for Sb and 1.0 Å for Dy", "note": "The lattice lengths are the unstrained crystal's, and the bare levels the strained film's.", "hse06_gap_eV": 0.43, "r2scan_rvv10_gap_without_spin_orbit_coupling_eV": 0.41, "spin_orbit_coupling_included": true, "bare_ionisation_energy_eV": 3.97, "bare_electron_affinity_eV": 3.54}, "fit": "4 cells of DyNiSb(100) on 5 of LaOF(001), with [011] along [120], in 82.4 Å² and 204 atoms; the film is strained by +2.0% and +2.0% in the plane and −0.7% along its normal", "values": {"valence_offset_eV": 4.01, "conduction_offset_eV": -1.95, "work_of_separation_J_per_m2": 1.29, "shortest_distance_across_A": 2.22, "interface_dipole_eV": 0.32, "alignment": "straddling (type I), with the lower conduction edge in DyNiSb and the higher valence edge in DyNiSb"}, "standard_errors": {}, "definitions": {"valence_offset_eV": "The film's valence edge less the substrate's.", "conduction_offset_eV": "The film's conduction edge less the substrate's.", "work_of_separation_J_per_m2": "The energy to part the interface into two relaxed slabs, with the film still strained.", "shortest_distance_across_A": "The shortest distance between an atom of the substrate and one of the film.", "interface_dipole_eV": "How far joining raises the film's levels against the substrate's, from where a common vacuum level puts them."}, "search": ["the learned potential PET-MAD, with D3's dispersion, relaxed 32 placings, and has a work of separation of 1.31 J/m² for this one", "LaOF ends, before relaxing and in one cell of its face, in F, La at 1.6 Å, O₂ at 2.9 Å (the cut goes through a plane of F₂, and leaves it partly filled, with F)", "DyNiSb(100) is made neutral by a partly filled outer plane, and ends, before relaxing and in 2 cells of its face, in Ni, Dy₂Sb₂ at 1.6 Å", "the potential has no spin, and was given Y in place of Dy"], "other_endings": [], "bonding": "shortest distance across 2.22 Å (Dy–F, the film's atom first); contacts within 1.17 times their covalent radii and 0.7 Å of both atoms' shortest: Dy–F 6.1 per nm² at 2.22–2.44 Å, Ni–La 2.4 per nm² at 2.95–3.04 Å, Sb–La 2.4 per nm² at 3.67–3.81 Å", "structure": {"cell_A": [[4.059, 8.117, 0.0], [-8.117, 4.059, 0.0], [0.0, 0.0, 60.48]], "symbols": "F La O O La F F La O O La F F La O O La F F La O O La F F La O O La F F La O O La F F La O O La F F La O O La F F La O O La F F La O O La F F La O O La F F La O O La F F La O O La F F La O O La F F La O O La F F La O O La F F La O O La F F La O O La F F La O O La F F La O O La F Ni Dy Sb Dy Sb Ni Ni Dy Sb Dy Sb Ni Ni Dy Sb Dy Sb Ni Ni Dy Sb Dy Sb Ni Ni Dy Sb Dy Sb Ni Ni Dy Sb Dy Sb Ni Ni Dy Sb Dy Sb Ni Ni Dy Sb Dy Sb Ni Ni Dy Sb Dy Sb Ni Ni Dy Sb Dy Sb Ni Ni Dy Sb Dy Sb Ni Ni Dy Sb Dy Sb Ni Ni Dy Sb Dy Sb Ni Ni Dy Sb Dy Sb Ni", "substrate_atoms": 120, "positions_from_the_learned_potential_A": [[-4.03, 4.06, 7.87], [-4.06, 6.08, 9.22], [-4.06, 4.06, 10.62], [-2.03, 6.09, 10.38], [-2.03, 4.06, 11.76], [-4.06, 4.06, 13.42], [-2.03, 6.09, 13.42], [-4.06, 6.09, 15.06], [-4.06, 4.06, 16.32], [-2.03, 6.09, 16.32], [-2.03, 4.06, 17.57], [-4.06, 4.06, 19.22], [-2.03, 6.09, 19.22], [-4.06, 6.09, 20.86], [-4.06, 4.06, 22.11], [-2.03, 6.09, 22.11], [-2.03, 4.06, 23.37], [-4.06, 4.06, 25.01], [-2.03, 6.09, 25.01], [-4.08, 6.09, 26.69], [-4.08, 4.04, 27.91], [-2.04, 6.04, 27.96], [-2.06, 4.05, 29.18], [0.21, 7.58, 30.62], [-4.03, 8.12, 7.87], [-4.06, 10.14, 9.22], [-4.06, 8.12, 10.62], [-2.03, 10.15, 10.38], [-2.03, 8.12, 11.76], [-4.06, 8.12, 13.42], [-2.03, 10.15, 13.42], [-4.06, 10.15, 15.06], [-4.06, 8.12, 16.32], [-2.03, 10.15, 16.32], [-2.03, 8.12, 17.57], [-4.06, 8.12, 19.22], [-2.03, 10.15, 19.22], [-4.06, 10.15, 20.86], [-4.06, 8.12, 22.11], [-2.03, 10.15, 22.11], [-2.03, 8.12, 23.37], [-4.06, 8.12, 25.01], [-2.03, 10.15, 25.01], [-4.05, 10.13, 26.63], [-4.05, 8.12, 27.98], [-2.02, 10.13, 27.87], [-1.96, 8.09, 29.14], [-2.14, 10.02, 30.63], [-8.09, 4.06, 7.87], [-0.0, 2.02, 9.22], [-0.0, 0.0, 10.62], [-6.09, 6.09, 10.38], [-6.09, 4.06, 11.76], [0.0, 0.0, 13.42], [-6.09, 6.09, 13.42], [-0.0, 2.03, 15.06], [0.0, 0.0, 16.32], [-6.09, 6.09, 16.32], [-6.09, 4.06, 17.57], [0.0, 0.0, 19.22], [-6.09, 6.09, 19.22], [-0.0, 2.03, 20.86], [0.0, 0.0, 22.11], [-6.09, 6.09, 22.11], [-6.09, 4.06, 23.37], [0.0, 0.0, 25.01], [-6.09, 6.09, 25.01], [0.02, 2.06, 26.67], [-8.09, 4.06, 27.92], [-6.09, 6.1, 28.01], [-6.1, 4.0, 29.14], [-4.2, 4.92, 30.56], [0.03, 4.06, 7.87], [-0.0, 6.08, 9.22], [-0.0, 4.06, 10.62], [2.03, 6.09, 10.38], [2.02, 4.06, 11.76], [-0.0, 4.06, 13.42], [2.03, 6.09, 13.42], [-0.0, 6.09, 15.06], [-0.0, 4.06, 16.32], [2.03, 6.09, 16.32], [2.03, 4.06, 17.57], [-0.0, 4.06, 19.22], [2.03, 6.09, 19.22], [-0.0, 6.09, 20.86], [-0.0, 4.06, 22.11], [2.03, 6.09, 22.11], [2.03, 4.06, 23.37], [-0.0, 4.06, 25.01], [2.03, 6.09, 25.01], [-0.0, 6.07, 26.61], [-0.0, 4.09, 27.92], [2.02, 6.07, 27.85], [2.03, 4.13, 29.18], [2.5, 6.24, 30.58], [0.03, 8.12, 7.87], [-0.0, 10.14, 9.22], [-0.0, 8.12, 10.62], [-2.03, 2.03, 10.38], [2.02, 8.12, 11.76], [-0.0, 8.12, 13.42], [-2.03, 2.03, 13.42], [0.0, 10.15, 15.06], [-0.0, 8.12, 16.32], [-2.03, 2.03, 16.32], [2.03, 8.12, 17.57], [-0.0, 8.12, 19.22], [-2.03, 2.03, 19.22], [0.0, 10.15, 20.86], [-0.0, 8.12, 22.11], [-2.03, 2.03, 22.11], [2.03, 8.12, 23.37], [-0.0, 8.12, 25.01], [-2.03, 2.03, 25.01], [-4.06, 2.04, 26.6], [-0.0, 8.12, 27.83], [-2.02, 2.09, 27.93], [2.01, 8.13, 29.08], [-0.05, 3.37, 30.58], [-0.33, 8.17, 52.61], [-2.44, 9.22, 51.5], [-3.38, 2.07, 51.56], [1.78, 7.11, 51.5], [-7.43, 4.12, 51.56], [0.69, 5.12, 49.95], [-1.34, 1.06, 49.95], [-7.43, 4.11, 48.4], [1.71, 7.15, 48.4], [-5.4, 8.16, 48.4], [-0.33, 3.1, 48.4], [-0.32, 8.17, 46.84], [-4.38, 10.2, 46.84], [-2.35, 9.18, 45.28], [-5.4, 8.17, 45.28], [1.71, 7.15, 45.28], [-7.43, 4.11, 45.28], [0.69, 5.12, 43.71], [-1.34, 1.06, 43.71], [-1.34, 6.14, 42.15], [1.71, 7.15, 42.15], [-3.37, 2.08, 42.15], [-0.32, 3.09, 42.15], [-0.32, 8.17, 40.59], [-4.38, 10.2, 40.59], [-2.35, 9.18, 39.03], [-5.4, 8.17, 39.03], [1.71, 7.15, 39.03], [-7.43, 4.11, 39.03], [0.69, 5.12, 37.46], [-1.34, 1.06, 37.46], [-1.34, 6.15, 35.91], [1.7, 7.14, 35.83], [-3.36, 2.06, 35.9], [-0.31, 3.11, 35.92], [-0.31, 8.16, 34.31], [-4.42, 10.23, 34.27], [-0.21, 3.26, 32.78], [-3.28, 2.09, 32.79], [1.57, 7.02, 32.47], [-7.46, 4.19, 32.79], [-1.3, 1.14, 31.6], [-6.42, 6.14, 52.61], [-0.41, 3.13, 51.5], [-5.41, 8.16, 51.56], [-4.31, 5.08, 51.5], [-1.34, 6.15, 51.56], [-5.4, 3.09, 49.95], [-3.37, 7.15, 49.95], [-1.34, 6.14, 48.4], [-4.38, 5.12, 48.4], [-3.37, 2.07, 48.4], [-2.36, 9.18, 48.4], [-6.41, 6.14, 46.84], [-2.35, 4.11, 46.84], [-0.32, 3.09, 45.28], [-3.37, 2.08, 45.28], [-4.38, 5.12, 45.28], [-1.34, 6.14, 45.28], [-5.4, 3.09, 43.71], [-3.37, 7.15, 43.71], [-7.43, 4.11, 42.15], [-4.38, 5.12, 42.15], [-5.4, 8.17, 42.15], [-2.35, 9.18, 42.15], [-6.41, 6.14, 40.59], [-2.35, 4.11, 40.59], [-0.32, 3.09, 39.03], [-3.37, 2.08, 39.03], [-4.38, 5.12, 39.03], [-1.34, 6.14, 39.03], [-5.4, 3.09, 37.46], [-3.37, 7.15, 37.46], [-7.44, 4.11, 35.9], [-4.39, 5.1, 35.92], [-5.38, 8.18, 35.92], [-2.34, 9.2, 35.89], [-6.4, 6.14, 34.38], [-2.35, 4.11, 34.37], [-2.29, 9.34, 32.72], [-5.33, 8.11, 32.83], [-4.43, 4.99, 32.76], [-1.42, 6.13, 32.81], [-3.35, 7.16, 31.61]], "relaxed_positions_A": [[-4.03, 4.06, 7.87], [-4.06, 6.08, 9.22], [-4.06, 4.06, 10.62], [-2.03, 6.09, 10.38], [-2.03, 4.06, 11.76], [-4.06, 4.06, 13.42], [-2.03, 6.09, 13.42], [-4.06, 6.09, 15.06], [-4.06, 4.06, 16.32], [-2.03, 6.09, 16.32], [-2.03, 4.06, 17.57], [-4.06, 4.06, 19.22], [-2.03, 6.09, 19.22], [-4.06, 6.09, 20.86], [-4.06, 4.06, 22.11], [-2.03, 6.09, 22.11], [-2.03, 4.06, 23.37], [-4.06, 4.06, 25.01], [-2.03, 6.09, 25.01], [-4.08, 6.09, 26.73], [-4.08, 4.03, 27.9], [-2.04, 6.04, 27.97], [-2.05, 4.05, 29.19], [0.19, 7.59, 30.58], [-4.03, 8.12, 7.87], [-4.06, 10.14, 9.22], [-4.06, 8.12, 10.62], [-2.03, 10.15, 10.38], [-2.03, 8.12, 11.76], [-4.06, 8.12, 13.42], [-2.03, 10.15, 13.42], [-4.06, 10.15, 15.06], [-4.06, 8.12, 16.32], [-2.03, 10.15, 16.32], [-2.03, 8.12, 17.57], [-4.06, 8.12, 19.22], [-2.03, 10.15, 19.22], [-4.06, 10.15, 20.86], [-4.06, 8.12, 22.11], [-2.03, 10.15, 22.11], [-2.03, 8.12, 23.37], [-4.06, 8.12, 25.01], [-2.03, 10.15, 25.01], [-4.04, 10.13, 26.65], [-4.05, 8.12, 27.98], [-2.01, 10.13, 27.87], [-1.93, 8.09, 29.15], [-2.22, 9.98, 30.61], [-8.09, 4.06, 7.87], [-0.0, 2.02, 9.22], [-0.0, 0.0, 10.62], [-6.09, 6.09, 10.38], [-6.09, 4.06, 11.76], [0.0, 0.0, 13.42], [-6.09, 6.09, 13.42], [0.0, 2.03, 15.06], [0.0, 0.0, 16.32], [-6.09, 6.09, 16.32], [-6.09, 4.06, 17.57], [0.0, 0.0, 19.22], [-6.09, 6.09, 19.22], [0.0, 2.03, 20.86], [0.0, 0.0, 22.11], [-6.09, 6.09, 22.11], [-6.09, 4.06, 23.37], [0.0, 0.0, 25.01], [-6.09, 6.09, 25.01], [0.03, 2.05, 26.71], [-8.08, 4.05, 27.92], [-6.09, 6.1, 28.04], [-6.09, 3.97, 29.18], [-4.18, 4.84, 30.54], [0.03, 4.06, 7.87], [-0.0, 6.08, 9.22], [-0.0, 4.06, 10.62], [2.03, 6.09, 10.38], [2.02, 4.06, 11.76], [0.0, 4.06, 13.42], [2.03, 6.09, 13.42], [0.0, 6.09, 15.06], [0.0, 4.06, 16.32], [2.03, 6.09, 16.32], [2.03, 4.06, 17.57], [0.0, 4.06, 19.22], [2.03, 6.09, 19.22], [0.0, 6.09, 20.86], [0.0, 4.06, 22.11], [2.03, 6.09, 22.11], [2.03, 4.06, 23.37], [0.0, 4.06, 25.01], [2.03, 6.09, 25.01], [-0.01, 6.06, 26.62], [0.0, 4.09, 27.9], [2.02, 6.07, 27.84], [2.02, 4.14, 29.21], [2.46, 6.24, 30.58], [0.03, 8.12, 7.87], [-0.0, 10.14, 9.22], [-0.0, 8.12, 10.62], [-2.03, 2.03, 10.38], [2.02, 8.12, 11.76], [0.0, 8.12, 13.42], [-2.03, 2.03, 13.42], [0.0, 10.15, 15.06], [0.0, 8.12, 16.32], [-2.03, 2.03, 16.32], [2.03, 8.12, 17.57], [0.0, 8.12, 19.22], [-2.03, 2.03, 19.22], [0.0, 10.15, 20.86], [0.0, 8.12, 22.11], [-2.03, 2.03, 22.11], [2.03, 8.12, 23.37], [0.0, 8.12, 25.01], [-2.03, 2.03, 25.01], [-4.05, 2.05, 26.61], [0.0, 8.12, 27.81], [-2.02, 2.09, 27.94], [2.01, 8.11, 29.08], [-0.04, 3.41, 30.55], [-0.33, 8.18, 52.57], [-2.45, 9.24, 51.46], [-3.38, 2.09, 51.52], [1.77, 7.13, 51.46], [-7.43, 4.14, 51.52], [0.68, 5.14, 49.91], [-1.35, 1.08, 49.91], [-7.43, 4.13, 48.36], [1.71, 7.16, 48.36], [-5.41, 8.18, 48.36], [-0.34, 3.12, 48.35], [-0.33, 8.19, 46.8], [-4.39, 10.22, 46.8], [-2.36, 9.2, 45.24], [-5.4, 8.19, 45.24], [1.7, 7.17, 45.24], [-7.43, 4.13, 45.24], [0.69, 5.14, 43.67], [-1.34, 1.08, 43.67], [-1.34, 6.16, 42.11], [1.7, 7.17, 42.11], [-3.37, 2.1, 42.11], [-0.33, 3.11, 42.11], [-0.33, 8.19, 40.55], [-4.39, 10.22, 40.55], [-2.36, 9.2, 38.99], [-5.4, 8.19, 38.99], [1.7, 7.17, 38.99], [-7.43, 4.13, 38.99], [0.69, 5.14, 37.42], [-1.34, 1.08, 37.42], [-1.35, 6.17, 35.88], [1.69, 7.16, 35.8], [-3.36, 2.08, 35.88], [-0.32, 3.13, 35.88], [-0.34, 8.18, 34.31], [-4.4, 10.23, 34.29], [-0.22, 3.27, 32.76], [-3.33, 2.1, 32.75], [1.57, 7.02, 32.51], [-7.45, 4.2, 32.74], [-1.33, 1.15, 31.69], [-6.42, 6.16, 52.57], [-0.42, 3.15, 51.46], [-5.41, 8.18, 51.52], [-4.31, 5.1, 51.46], [-1.35, 6.17, 51.52], [-5.41, 3.11, 49.91], [-3.38, 7.17, 49.91], [-1.34, 6.16, 48.36], [-4.38, 5.14, 48.36], [-3.38, 2.09, 48.36], [-2.37, 9.2, 48.35], [-6.42, 6.16, 46.8], [-2.36, 4.13, 46.8], [-0.33, 3.11, 45.24], [-3.37, 2.1, 45.24], [-4.39, 5.14, 45.24], [-1.34, 6.16, 45.24], [-5.4, 3.11, 43.67], [-3.37, 7.17, 43.67], [-7.43, 4.13, 42.11], [-4.39, 5.14, 42.11], [-5.4, 8.19, 42.11], [-2.36, 9.2, 42.11], [-6.42, 6.16, 40.55], [-2.36, 4.13, 40.55], [-0.33, 3.11, 38.99], [-3.37, 2.1, 38.99], [-4.39, 5.14, 38.99], [-1.34, 6.16, 38.99], [-5.4, 3.11, 37.42], [-3.37, 7.17, 37.42], [-7.45, 4.13, 35.87], [-4.4, 5.12, 35.88], [-5.38, 8.19, 35.89], [-2.35, 9.22, 35.86], [-6.41, 6.16, 34.36], [-2.36, 4.12, 34.35], [-2.32, 9.35, 32.74], [-5.35, 8.13, 32.8], [-4.43, 5.0, 32.76], [-1.42, 6.15, 32.77], [-3.37, 7.18, 31.67]], "largest_force_eV_per_A": 0.021}, "notes_on_the_results": {"warnings": ["LaOF's bare levels, and so the dipole, are those of its partly filled plane, and may be far from a real surface's. So may the line-up, where the crystals hardly bond.", "In the slab of DyNiSb, the elements' potentials have shifted from the bulk's by amounts that differ by 0.28 eV, and their mean places its edges.", "DyNiSb's bare levels, and so the dipole, are those of its partly filled plane, and may be far from a real surface's. So may the line-up, where the crystals hardly bond.", "The joined cell has rearranged, moving an atom of F in LaOF by 2.7 Å, and another search could end elsewhere."]}, "run_times": ["structure search with the learned potential PET-MAD and D3 (204 atoms): 550 s on 16 vCPUs (AMD EPYC).", "r²SCAN+rVV10 potentials and edges of a bulk crystal in our DFT code, 2 runs (3 to 6 atoms): 4 to 6 s each on 16 vCPUs (AMD EPYC).", "HSE06 band edges of a bulk crystal in our DFT code (6 atoms): 8 s on 16 vCPUs (AMD EPYC).", "HSE06 band edges of a bulk crystal in our DFT code (3 atoms): 20 s on 16 vCPUs (AMD EPYC).", "r²SCAN+rVV10 relaxation of a slab in our DFT code, 3 runs (84 to 204 atoms): 50 to 1,722 s each on 16 vCPUs (AMD EPYC).", "r²SCAN+rVV10 single point of a slab in our DFT code (204 atoms): 369 s on 60 vCPUs (Intel Xeon).", "r²SCAN+rVV10 single point of a slab in our DFT code, 2 runs (84 to 120 atoms): 183 to 519 s each on 16 vCPUs (AMD EPYC, Intel Xeon)."]}